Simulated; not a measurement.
{"formula": "Y2Al2Ge", "space_group": "Cmcm", "property": "orbital make-up of the electronic states", "method": {"name": "r²SCAN, with Löwdin's projections of the states", "program": "our DFT code", "known_error": "In our tests on 61 crystals, our DFT code and VASP agreed within 0.05 eV on a centre and 1 point on a share nine times in ten, but another choice of orbitals often changes a share by 10 to 60% of itself, and typically moves a centre by 0.1 eV, or by 0.3 for an early metal's d and 0.7 for a metal's p."}, "notes": ["Our DFT code projects the states on free atoms' orbitals, made orthogonal by Löwdin's method, and our own script averages over energy, so counts and shares are approximate.", "A shell's centre is the mean energy of the middle 80% of its filled states, over all its element's atoms, and its marks are the means around their 10% and 90% points. Its count includes its share of the bonds, so a formally empty shell has one too.", "Energies are from the Fermi level, and states are counted down to −17 eV. A shell may have gaps between its marks, so its centre is a mean and needn't be a level. Weight in a distant band can pull a mark far out, and the centre too.", "Densities of states are of both spins, and are converged to about 5%, except beside narrow peaks and in dips. Those at the Fermi level are averaged over about 0.1 eV, so beside a steep edge they take in its tail.", "The rest of the states lies in shells that aren't named, such as most elements' outer s, or in no orbital, as between the atoms. Most metals' empty p shells aren't projected on, so their neighbours' counts and shares take in part of that weight.", "The d shell of Y is wide enough to take in part of the neighbours' states, so its weight in the filled states and at the Fermi level can be too high."], "structure": {"cell": {"a": 3.94, "b": 26.037, "c": 4.371}, "sites": [["Y", "4c", 0, 0.0761, 0.25], ["Y", "4c", 0, 0.7044, 0.25], ["Al", "4c", 0, 0.379, 0.25], ["Al", "4c", 0, 0.4756, 0.25], ["Ge", "4c", 0, 0.8191, 0.25]], "relaxed_in": "r²SCAN", "starting_structure": "a guess, made by putting other elements into another crystal's structure, and relaxing or resizing it with learned potentials"}, "values": {"filled_shells": {"Y 4d": {"electrons_per_atom": 2.1, "centre_eV": -1.92, "lower_mark_eV": -6.1, "upper_mark_eV": -0.2}, "Al 3p": {"electrons_per_atom": 2.3, "centre_eV": -2.82, "lower_mark_eV": -7.1, "upper_mark_eV": -0.8}, "Ge 4s": {"electrons_per_atom": 1.3, "centre_eV": -8.95, "lower_mark_eV": -10.0, "upper_mark_eV": -4.9}, "Ge 4p": {"electrons_per_atom": 3.1, "centre_eV": -2.71, "lower_mark_eV": -5.1, "upper_mark_eV": -1.3}}, "states_at_the_fermi_level_per_eV_per_atom": 0.49, "mean_states_per_eV_per_atom_in_ranges_from_the_fermi_level": {"−1.5 to 0 eV": 0.49, "−0.3 to 0 eV": 0.48, "0 to 0.3 eV": 0.44, "0 to 1.5 eV": 0.36}, "shares_at_the_fermi_level_percent": {"Y 4d": 70, "Al 3p": 19, "Ge 4p": 4, "the rest": 6}, "states_at_the_fermi_level_per_eV_per_atom_of_its_element": {"Y 4d": 0.86, "Al 3p": 0.23, "Ge 4s": 0.007, "Ge 4p": 0.1}}, "ground_state": {"method": "r²SCAN", "program": "our DFT code", "energy_above_hull_meV_per_atom": 24, "magnetic_order": "none"}, "notes_on_the_results": {"notes": ["Within 1.5 eV of the Fermi level the density of states, per eV and atom and averaged over about 0.1 eV, is highest (0.61) at the lower end of that range. Within 1.5 eV of the Fermi level it is lowest (0.26) at +1.15 eV."]}, "run_times": {"this_property": ["Our DFT code, r²SCAN single point with density of states (10 atoms, 648 k-points, 4,335-point k-mesh for the density of states): 45 s on 16 vCPUs (AMD EPYC)."]}}